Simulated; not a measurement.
{"reaction": "Pt(CH3)3Cp + SiHCl → Pt(SiHClCH3)(CH3)2Cp", "what": "Insertion in the gas: SiHCl inserts into the Pt–CH3 bond.", "abbreviations": {"Cp": "cyclopentadienyl, C5H5"}, "about": "One reaction of two uncharged molecules in the gas. The first is a precursor for atomic layer or chemical vapour deposition, a fragment of one or the product of its earlier exchanges, and the other a co-reactant, etchant, by-product or radical that it may meet. Such reactions run where doses overlap, and are only analogues of those on a surface. The reaction was listed by rule, so the same pair may react faster in another way, and its molecules may never have been made. Each is taken as a monomer, though some, such as BH3 and many of Al's, dimerise. Formulas show which atoms are joined, and no multiple bonds.", "method": {"program": "PySCF 2.15.1, in Gaussian basis sets with density fitting. Elements beyond Kr have scalar-relativistic core potentials, and lighter ones no relativity.", "search": "The learned potential OrbMol-v2 searched each molecule's shapes, conformers and spins. It sought the path from random guesses with the bonds half made, and by drawing the free molecules together, and followed each saddle down on both sides. Isomers of one complex are taken to interconvert freely.", "structures": "The lowest few forms of each molecule and the lowest path's saddles were relaxed in ωB97X-D3(BJ), in def2-TZVP with def2-SVP on C and H. So were that path's intermediates, and the reactants' complex and the deepest one where the potential binds them by over 34 kJ/mol, in one whole spin. That functional also gave the harmonic vibrations (by finite differences), the dipoles, the Mayer bond orders and the Hirshfeld charges, whose free atoms are spherical, spin-restricted Hartree–Fock ones.", "energies": "Single points on those structures in def2-TZVPD, with no counterpoise correction. ωB97M-V is the main method, and each molecule has the spin that is lowest in it. Open shells are unrestricted, and so is a singlet saddle, pair's complex or molecule with a partly filled d shell, where ωB97X-D3(BJ) finds that lower. Those states were tested for stability only in that functional, from which the others start. The d⁰ molecules of Cr, Ru and Os were tested too, unless a doubt says otherwise, but are taken as open shells only where all four functionals prefer that by 8 kJ/mol or more, since exact exchange favours it. Other singlet molecules are restricted and untested. r²SCAN has no exact exchange, and usually puts barriers too low. Spin–orbit coupling is left out, but for the levels of free O, OH and halogen atoms, which are from separate first-order PBE0 runs in our DFT code.", "thermal_terms": "Ideal gases at 1 bar, of rigid rotors with unscaled harmonic vibrations, each in one conformer. The entropy of modes under about 100 cm⁻¹ is damped by Grimme's formula. All the methods share these terms.", "rates": "Transition-state theory from the free reactants over each saddle, with Eckart's tunnelling. That is in series with their meeting, as hard spheres 5 Å across, and with the products' parting, by detailed balance with such a meeting (or for a single product, with its falling apart at kT/h). They're forward rates, in the limit of high pressure, with any complex in a steady state. An error of 10 kJ/mol changes one eightfold at 300 °C. The shared entropies' error can be tenfold too, and isn't in the spread."}, "known_errors": ["Against measurements on small molecules, ωB97M-V missed three of our five marks. Its reaction enthalpies are off by 7 kJ/mol on average (8%) in 27 cases with no transition metal, which passed, and by 20 (24%) in 14 with one, which missed. Its 16 rates of abstraction are off threefold on average, which passed. Its 12 other rates are off twentyfold, and their changes between like cases by 106%, which missed. The worst are its only two of transition metals: Ti(NMe2)4 with NH3 is ten million times too slow, for no known reason, and Fe(CO)4 with H2, which changes spin, 20,000 times too fast. Its 20 activation energies are off by 7 kJ/mol (42%), which missed. In that order CCSD(T), which lacks that Ti case, is off by 6%, 16%, elevenfold, eightfold and 21%. Four more cases have no calculated rate. Nearly all the rates are of silanes and germanes, and none is of Mo, W, Ru, Rh or Ir, nor of an exchange between centres, a silylation, an addition to an oxo or a transfer of O.", "In 47 random cases with a rate, most of them small, a separate search from other random starts gave one over ten times higher in 1 (2%), by 300,000 times, and over ten times lower in 2.", "DFT refines only the potential's lowest saddle for a stage, unless that fails. "], "molecules": {"Pt(CH3)3Cp": {"spin": "singlet", "reacting_bonds": ["Pt–C 2.05 Å, order 0.94"], "charges_e": ["Pt +0.49"], "dipole_D": 1.34, "symmetry_number": 1}, "SiHCl": {"spin": "singlet", "dipole_D": 1.05, "symmetry_number": 1}, "Pt(SiHClCH3)(CH3)2Cp": {"spin": "singlet", "reacting_bonds": ["Pt–Si 2.27 Å, order 0.91", "Si–C 1.86 Å, order 1.13"], "charges_e": ["Pt +0.40", "Si +0.23"], "dipole_D": 2.86, "symmetry_number": 1}}, "the_parted_bond_in_the_product": "Pt–C 3.44 Å, order 0.00", "reaction_enthalpy_at_298_K_kJ_mol": {"ωB97M-V": -332.9, "PW6B95-D3(BJ)": -334.5, "PBE0-D3(BJ)": -347.6, "r²SCAN-D4": -347.6, "range": "14.7 kJ/mol, 4% of their mean size", "signs": "agree"}, "of_which_zero_point_kJ_mol": 11.6, "reaction_entropy_at_298_K_J_mol_K": -188.3, "ωB97M-V_reaction_free_energy_at_1_bar_kJ_mol": {"100 °C": -262.4, "200 °C": -243.4, "300 °C": -224.6, "400 °C": -205.9}, "paths": [{"whole_spin": "singlet", "tries": 212, "path": "The lowest that one search found. A lower one may exist.", "another_search": "Those tries were in two searches, of which the other gave a path that DFT didn't confirm whole.", "stages": [{"imaginary_mode_cm-1": "180i", "enthalpy_over_the_free_reactants_at_298_K_kJ_mol": {"ωB97M-V": 22.6, "PW6B95-D3(BJ)": 0.2, "PBE0-D3(BJ)": -3.5, "r²SCAN-D4": -12.3, "range": "34.9 kJ/mol, 362% of their mean size", "signs": "differ"}, "of_which_zero_point_kJ_mol": 9.6, "entropy_at_298_K_J_mol_K": -202.1, "parting": ["Pt–C 2.09 Å, order 0.87"], "forming": ["Pt–Si 2.61 Å, order 0.46", "Si–C 2.69 Å, order 0.19"], "charge_on_the_first_reactants_atoms_e": 0.15, "structure_Å": "Pt 0.00 0.00 0.00; C 0.84 1.17 1.52; H 1.94 1.14 1.48; H 0.53 0.96 2.55; H 0.49 2.19 1.31; C 0.84 1.47 -1.16; H 1.88 1.64 -0.88; H 0.79 1.15 -2.21; H 0.27 2.41 -1.03; C 1.77 -0.96 -0.42; H 1.69 -2.02 -0.16; H 2.61 -0.52 0.14; H 1.97 -0.87 -1.50; C -1.94 -1.66 -0.48; H -1.78 -2.74 -0.40; C -2.47 -0.83 0.51; H -2.81 -1.14 1.49; C -2.38 0.54 0.04; H -2.74 1.42 0.57; C -1.89 0.50 -1.29; H -1.77 1.37 -1.94; C -1.49 -0.84 -1.58; H -1.12 -1.20 -2.54; Si 0.27 -1.36 2.20; H -0.40 -0.71 3.40; Cl 2.21 -1.44 2.98"}]}], "rates": {"caution": "Some of these results are doubtful; see the notes after them.", "°C": [100, 200, 300, 400], "log10_rate_constant_cm3_per_molecule_and_s": {"ωB97M-V": [-20.1, -19.2, -18.6, -18.1], "PW6B95-D3(BJ)": [-17.0, -16.7, -16.6, -16.4], "PBE0-D3(BJ)": [-16.5, -16.4, -16.2, -16.1], "r²SCAN-D4": [-15.2, -15.4, -15.4, -15.4], "range": [4.9, 3.8, 3.2, 2.7]}, "ωB97M-V_log10_chance_per_collision": [-10.6, -9.8, -9.2, -8.7], "ωB97M-V_limited_at_300_°C_by": "a saddle", "ωB97M-V_tunnelling_factor_at_the_highest_saddle": [1.0, 1.0, 1.0, 1.0], "notes_on_the_results": {"caution": ["The other search's path has no rate, and may lie lower, so the real rate may be far higher than the one given."]}}, "doubts": ["A single product has to lose its energy in collisions, so at a reactor's low pressure the rate can be far lower, or the product may fall apart in another way.", "Some of these results are doubtful; see the notes after them."], "notes_on_the_results": {"doubts": ["The other search's path has no rate, and may lie lower, so the real rate may be far higher than the one given."]}, "run_times": ["search over shapes, conformers and spins, with the learned potential OrbMol-v2, 2 runs (3 to 23 atoms): 14 to 211 s each on 4 vCPUs (AMD EPYC).", "ωB97X-D3(BJ) relaxations and vibrations, and single points in four functionals, in PySCF (23 atoms): 1,538 s on 8 vCPUs (AMD EPYC).", "ωB97X-D3(BJ) relaxations and vibrations, and single points in four functionals, in PySCF (3 atoms): 33 s on 4 vCPUs (AMD EPYC).", "search over shapes, conformers and spins, with the learned potential OrbMol-v2 (26 atoms): 148 s on 16 vCPUs (Intel Xeon).", "ωB97X-D3(BJ) relaxations and vibrations, and single points in four functionals, in PySCF (26 atoms): 2,497 s on 16 vCPUs (AMD EPYC).", "search for a reaction's path, with the learned potential OrbMol-v2, 2 runs (26 atoms): 1,457 to 2,765 s each on 16 vCPUs (AMD EPYC).", "ωB97X-D3(BJ) saddle search and vibrations, and single points in four functionals, in PySCF, 2 runs (26 atoms): 3,084 to 12,820 s each on 16 vCPUs (AMD EPYC)."]}